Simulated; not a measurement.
{"formula": "BaY5Zn6", "space_group": "Cmmm", "property": "plasma frequency and Fermi velocity", "method": {"name": "r²SCAN", "program": "The DFT code and BoltzTraP2 26.3.1", "known_error": "In our tests on 28 metals, its plasma frequencies missed the measured ones by 13% in the median and were mostly too high, most of all in the magnets Fe and FeSn, at 1.7 and 2.6 times the measured."}, "notes": ["BoltzTraP2 interpolated the bands from 2169 irreducible k-points. The sums over the Fermi surface are at 300 K, without spin–orbit coupling. The plasma frequency is Drude's, unscreened. All electrons are taken to have one mean free path λ, which isn't calculated. Correlations that make electrons heavier are left out."], "structure": {"cell": {"a": 5.128, "b": 15.573, "c": 7.244}, "sites": [["Ba", "2a", 0, 0, 0], ["Y", "2d", 0, 0, 0.5], ["Y", "4i", 0, 0.3305, 0], ["Y", "4j", 0, 0.3387, 0.5], ["Zn", "4l", 0, 0.5, 0.276], ["Zn", "8n", 0, 0.1769, 0.2678]], "relaxed_in": "r²SCAN", "starting_structure": "a guess, made by putting other elements into a known structure and scaling its cell"}, "values": {"plasma_frequency_eV": 2.87, "rms_fermi_velocity_1e5_m_per_s": 3.27, "resistivity_times_mean_free_path_1e-16_ohm_m2": 21.5, "lowest_plasma_frequency_eV": 2.56, "highest_plasma_frequency_eV": 3.14, "resistivity_times_mean_free_path_along_best_axis_1e-16_ohm_m2": 18.0, "resistivity_times_mean_free_path_along_worst_axis_1e-16_ohm_m2": 25.7}, "ground_state": {"method": "r²SCAN", "program": "dft", "energy_above_hull_meV_per_atom": 85, "magnetic_order": "none"}, "notes_on_the_results": {"notes": ["The plasma frequency is 3.14 eV along b, 2.88 along a and 2.56 along c, with a root mean square of 2.87. On their own k-mesh, these sums have 0.71 states per eV and atom at the Fermi level.", "The resistivity times λ is 18.0 × 10⁻¹⁶ Ω m² along b, 22.3 along a and 25.7 along c, with a harmonic mean of 21.5."]}, "run_times": {"this_property": ["r²SCAN single point with band energies, 10 runs (12 atoms, 160 k-points): from 11 s (bands at 60 k-points) to 36 s (bands at 1,084 k-points) on 16 vCPUs (AMD EPYC), summing to 3.6 min.", "BoltzTraP2, band interpolation and Boltzmann transport, 5 runs (12 atoms, 9 bands): from 2 s (60 irreducible k-points) to 26 s (2,169 irreducible k-points) on 4 vCPUs (AMD EPYC), summing to 40 s.", "Together these used 60 vCPU-minutes."]}}